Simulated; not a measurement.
{"material": "Fddd Ag₂SeO₄(011) on Pnma LaYO₃(100)", "family": "junctions of semiconductors and insulators", "design": {"substrate": "LaYO3", "film": "Ag2SeO4", "fit": 1}, "method": "One abrupt interface between two stoichiometric slabs in vacuum, at 0 K, with the film strained to the substrate. Indices are on the axes of each space group's standard setting. Each crystal was relaxed beforehand in r²SCAN+rVV10 in VASP. The learned potential PET-MAD ranked its faces and endings, and with D3 chose the arrangement, and but for magnetic metals and some other magnets set the film's thinning and inner displacements and each slab's far face, which DFT holds as they are. r²SCAN+rVV10 in our DFT code (PAW, 480 eV, dipole correction) relaxed up to 6 Å on each side of the interface, and the same atoms of each slab alone, for up to three pairs of endings. The values are those of the pair with the highest work of separation less the cost of its two cuts, which is the potential's less what the bare slabs gain in DFT. Band edges are those of the unstrained bulk crystals in HSE06, plus any spin–orbit shift from r²SCAN in VASP, lined up by the atoms' potentials in each slab's middle, and followed to the interface along any field there.", "check_against_measurements": {"summary": "The valence offsets were compared with published measurements on 103 pairs, whatever face was measured, and the conduction offsets on 40, many of them derived from measured gaps. They were 0.91 and 0.93 eV off (root mean square). Half of the valence offsets were within 0.38 eV, but 19 missed by over 1 eV, and the worst by 3.9 eV. Sorted afterwards, those with a face that is said to be made neutral by a partly filled plane, or with a warning of a field, did no better than predicting no change, and those with a gap of over 6 eV were about 1.2 eV off. The work and the dipole are unchecked. About a fifth of the library was added after this comparison: most of its magnets, ordered alloys and semimetals, every crystal of over 24 atoms, and those with Pr, Nd or a noble gas.", "properties": {"valence offset": {"bar": "missed, with a mean error in a change of 0.92 eV, against a bar of 0.35 and 1.76 for predicting no change", "least_change_taken_as_resolved": "0.95 eV"}, "conduction offset": {"bar": "missed, with a mean error in a change of 0.70 eV, against a bar of 0.35 and 1.42 for predicting no change", "least_change_taken_as_resolved": "0.95 eV"}}}, "known_limit": "Our DFT code often warns that a k-mesh, which is shifted off Γ, lacks the crystal's symmetry. For 107 bulk crystals with that warning, the HSE06 gaps were within 0.1 eV of VASP's. Its effect on the slabs is untested.", "warnings": ["Nothing tests how far the two crystals would react in time, or whether this interface could be grown. Other faces, endings or oxygen contents can give very different values."], "caution": "Some of these results are doubtful; see the notes after them.", "substrate": {"formula": "LaYO3", "space_group": "Pnma", "lattice_lengths_A": [6.075, 8.487, 5.868], "face": "(100)", "cells_in_the_ending": 1, "outer_planes_before_relaxing": "O₂, LaO at 0.8 Å, Y₂ at 1.2 Å, LaO at 1.5 Å", "on_the_relaxed_bare_face": "each element's outermost atom lies at a depth of 0.0 Å for O, 0.6 Å for La and 0.8 Å for Y", "hse06_gap_eV": 6.36, "r2scan_rvv10_gap_without_spin_orbit_coupling_eV": 4.99, "spin_orbit_coupling_included": true, "bare_ionisation_energy_eV": 6.52, "bare_electron_affinity_eV": 0.17}, "film": {"formula": "Ag2SeO4", "space_group": "Fddd", "lattice_lengths_A": [5.957, 10.39, 12.924], "face": "(011)", "cells_in_the_ending": 1, "outer_planes_before_relaxing": "Ag₂O₂, Se₂O₂ at 1.4 Å, O₂ at 1.7 Å, Ag₂O₂ at 2.9 Å", "on_the_relaxed_bare_face": "each element's outermost atom lies at a depth of 0.0 Å for O, 0.5 Å for Ag and 1.3 Å for Se", "note": "The lattice lengths are the unstrained crystal's, and the bare levels the strained film's.", "hse06_gap_eV": 2.03, "r2scan_rvv10_gap_without_spin_orbit_coupling_eV": 0.72, "spin_orbit_coupling_included": true, "bare_ionisation_energy_eV": 7.09, "bare_electron_affinity_eV": 5.06}, "fit": "1 cell of Ag₂SeO₄(011) on 1 of LaYO₃(100), with [100] along [001], in 49.8 Å² and 144 atoms; the film is strained by +2.4% and −1.5% in the plane and −0.6% along its normal", "values": {"valence_offset_eV": -0.35, "conduction_offset_eV": -4.67, "work_of_separation_J_per_m2": 1.24, "shortest_distance_across_A": 2.12, "interface_dipole_eV": 0.22, "alignment": "staggered (type II), with the lower conduction edge in Ag₂SeO₄ and the higher valence edge in LaYO₃"}, "standard_errors": {}, "definitions": {"valence_offset_eV": "The film's valence edge less the substrate's.", "conduction_offset_eV": "The film's conduction edge less the substrate's.", "work_of_separation_J_per_m2": "The energy to part the interface into two relaxed slabs, with the film still strained.", "shortest_distance_across_A": "The shortest distance between an atom of the substrate and one of the film.", "interface_dipole_eV": "How far joining raises the film's levels against the substrate's, from where a common vacuum level puts them."}, "search": ["the learned potential PET-MAD, with D3's dispersion, relaxed 32 placings, and has a work of separation of 1.38 J/m² for this one", "LaYO₃ ends, before relaxing and in one cell of its face, in O₂, LaO at 0.8 Å, Y₂ at 1.2 Å, LaO at 1.5 Å", "Ag₂SeO₄ ends, before relaxing and in one cell of its face, in Ag₂O₂, Se₂O₂ at 1.4 Å, O₂ at 1.7 Å, Ag₂O₂ at 2.9 Å"], "other_endings": [], "bonding": "shortest distance across 2.12 Å (Ag–O, the film's atom first); contacts within 1.17 times their covalent radii and 0.7 Å of both atoms' shortest: Ag–O 4.0 per nm² at 2.12–2.13 Å, O–Y 4.0 per nm² at 2.40–2.42 Å, O–La 2.0 per nm² at 3.02 Å", "structure": {"cell_A": [[5.868, 0.0, 0.0], [0.0, 8.487, 0.0], [0.0, 0.0, 56.0]], "symbols": "O O O La Y Y La O O O O O O La Y Y La O O O O O O La Y Y La O O O O O O La Y Y La O O O O O O La Y Y La O O O O O O La Y Y La O O O Ag Ag O O O O Se Se O O O O Ag Ag Ag Ag O O O O Se Se O O O O Ag Ag Ag Ag O O O O Se Se O O O O Ag Ag Ag Ag O O O O Se Se O O O O Ag Ag Ag Ag O O O O Se Se O O O O Ag Ag Ag Ag O O O O Se Se O O O O Ag Ag", "substrate_atoms": 60, "positions_from_the_learned_potential_A": [[5.12, 4.11, 7.41], [5.12, 0.13, 7.41], [2.28, 2.12, 7.88], [5.82, 6.36, 8.06], [3.1, 0.1, 8.27], [3.1, 4.14, 8.27], [0.06, 2.12, 8.36], [3.57, 6.36, 8.48], [1.27, 4.88, 9.43], [1.27, 7.86, 9.43], [4.01, 3.69, 10.14], [4.01, 0.55, 10.14], [0.77, 2.12, 10.82], [2.8, 6.37, 10.91], [0.03, 0.01, 11.22], [0.03, 4.23, 11.23], [3.02, 2.12, 11.59], [5.15, 6.37, 11.53], [1.81, 4.83, 12.43], [1.81, 7.9, 12.43], [4.74, 3.66, 13.11], [4.74, 0.59, 13.11], [2.17, 2.12, 13.92], [0.09, 6.37, 13.99], [2.93, 0.0, 14.29], [2.93, 4.24, 14.29], [5.77, 2.12, 14.59], [3.7, 6.37, 14.65], [1.13, 4.83, 15.47], [1.13, 7.9, 15.47], [4.06, 3.66, 16.15], [4.06, 0.59, 16.15], [0.76, 2.12, 16.96], [2.84, 6.37, 17.02], [0.0, 0.0, 17.33], [0.0, 4.24, 17.33], [3.03, 2.12, 17.63], [5.1, 6.37, 17.69], [1.81, 4.83, 18.5], [1.81, 7.9, 18.5], [4.74, 3.66, 19.18], [4.74, 0.59, 19.18], [2.17, 2.11, 19.96], [0.07, 6.35, 20.08], [2.94, 0.03, 20.39], [2.93, 4.21, 20.38], [5.75, 2.13, 20.71], [3.64, 6.36, 20.71], [1.03, 4.71, 21.42], [1.09, 7.94, 21.47], [4.08, 3.6, 22.24], [4.14, 0.66, 22.23], [0.76, 2.12, 23.05], [2.97, 6.38, 23.08], [0.09, 8.42, 23.37], [0.06, 4.28, 23.36], [2.92, 2.17, 23.79], [5.2, 6.35, 23.41], [2.09, 4.52, 24.23], [2.14, 8.29, 24.2], [5.53, 7.53, 48.08], [3.95, 3.3, 48.08], [1.56, 8.4, 48.59], [2.05, 4.17, 48.58], [0.07, 2.64, 47.51], [3.53, 6.87, 47.51], [2.58, 8.23, 47.31], [1.04, 3.98, 47.3], [3.56, 1.06, 47.17], [0.07, 5.31, 47.12], [1.9, 3.8, 45.88], [1.73, 8.07, 45.88], [3.88, 5.25, 45.78], [5.6, 1.0, 45.78], [2.61, 1.84, 44.77], [1.05, 6.1, 44.77], [4.55, 3.28, 44.6], [4.97, 7.51, 44.6], [3.07, 6.05, 43.4], [0.58, 1.81, 43.4], [5.49, 3.16, 43.24], [4.02, 7.4, 43.24], [0.58, 4.51, 43.08], [3.07, 0.26, 43.08], [4.96, 7.29, 41.87], [4.56, 3.05, 41.86], [1.08, 0.13, 41.76], [2.57, 4.38, 41.75], [5.5, 5.27, 40.7], [4.01, 1.03, 40.7], [1.62, 6.6, 40.59], [2.03, 2.36, 40.59], [0.14, 0.9, 39.38], [3.51, 5.14, 39.38], [2.56, 6.49, 39.22], [1.09, 2.24, 39.22], [3.51, 7.84, 39.05], [0.14, 3.59, 39.05], [2.02, 2.13, 37.84], [1.63, 6.38, 37.84], [4.01, 3.47, 37.73], [5.5, 7.71, 37.73], [2.57, 0.12, 36.67], [1.08, 4.36, 36.68], [4.55, 1.45, 36.56], [4.96, 5.69, 36.56], [3.07, 4.23, 35.36], [0.58, 8.48, 35.36], [5.49, 1.34, 35.19], [4.02, 5.58, 35.19], [0.58, 2.68, 35.03], [3.07, 6.93, 35.03], [4.96, 5.46, 33.82], [4.56, 1.23, 33.82], [1.08, 6.8, 33.71], [2.57, 2.55, 33.7], [5.5, 3.45, 32.65], [4.01, 7.69, 32.65], [1.62, 4.78, 32.54], [2.03, 0.53, 32.54], [0.14, 7.56, 31.33], [3.51, 3.32, 31.33], [2.56, 4.67, 31.17], [1.09, 0.42, 31.17], [3.51, 6.01, 31.01], [0.14, 1.77, 31.0], [2.06, 0.28, 29.82], [1.63, 4.62, 29.78], [4.01, 1.81, 29.64], [5.41, 5.83, 29.62], [2.7, 6.78, 28.76], [1.42, 2.67, 28.63], [4.29, 0.07, 28.12], [5.01, 3.68, 28.22], [2.96, 2.77, 26.66], [0.33, 6.82, 27.48], [5.58, 8.33, 27.1], [4.14, 3.92, 26.83], [0.87, 0.99, 27.24], [3.53, 5.46, 26.91], [5.09, 3.72, 25.49], [4.99, 8.41, 25.56], [1.26, 5.55, 25.92], [2.64, 8.12, 26.28]], "relaxed_positions_A": [[5.12, 4.11, 7.41], [5.12, 0.13, 7.41], [2.28, 2.12, 7.88], [5.82, 6.36, 8.06], [3.1, 0.1, 8.27], [3.1, 4.14, 8.27], [0.06, 2.12, 8.36], [3.57, 6.36, 8.48], [1.27, 4.88, 9.43], [1.27, 7.86, 9.43], [4.01, 3.69, 10.14], [4.01, 0.55, 10.14], [0.77, 2.12, 10.82], [2.8, 6.37, 10.91], [0.03, 0.01, 11.22], [0.03, 4.23, 11.23], [3.02, 2.12, 11.59], [5.15, 6.37, 11.53], [1.81, 4.83, 12.43], [1.81, 7.9, 12.43], [4.74, 3.66, 13.11], [4.74, 0.59, 13.11], [2.17, 2.12, 13.92], [0.09, 6.37, 13.99], [2.93, 0.0, 14.29], [2.93, 4.24, 14.29], [5.77, 2.12, 14.59], [3.7, 6.37, 14.65], [1.13, 4.83, 15.47], [1.13, 7.9, 15.47], [4.06, 3.66, 16.15], [4.06, 0.59, 16.15], [0.76, 2.12, 16.96], [2.84, 6.37, 17.02], [0.0, 0.0, 17.33], [0.0, 4.24, 17.33], [3.03, 2.12, 17.63], [5.1, 6.37, 17.69], [1.81, 4.83, 18.5], [1.81, 7.9, 18.5], [4.74, 3.66, 19.18], [4.74, 0.59, 19.18], [2.18, 2.12, 20.02], [0.08, 6.36, 20.05], [2.94, 0.02, 20.37], [2.93, 4.23, 20.36], [5.76, 2.12, 20.69], [3.66, 6.36, 20.71], [1.07, 4.75, 21.47], [1.11, 7.93, 21.5], [4.08, 3.64, 22.24], [4.14, 0.65, 22.23], [0.73, 2.13, 23.08], [2.95, 6.37, 23.05], [0.08, 8.42, 23.37], [0.05, 4.3, 23.35], [2.91, 2.17, 23.73], [5.18, 6.35, 23.49], [2.07, 4.54, 24.29], [2.13, 8.3, 24.21], [5.52, 7.54, 48.08], [3.94, 3.31, 48.09], [1.55, 8.41, 48.6], [2.04, 4.18, 48.59], [0.06, 2.65, 47.52], [3.52, 6.88, 47.52], [2.57, 8.24, 47.32], [1.03, 3.99, 47.31], [3.55, 1.07, 47.18], [0.06, 5.32, 47.13], [1.89, 3.81, 45.89], [1.72, 8.09, 45.89], [3.86, 5.26, 45.79], [5.59, 1.01, 45.79], [2.6, 1.85, 44.78], [1.04, 6.11, 44.77], [4.54, 3.29, 44.61], [4.96, 7.53, 44.61], [3.06, 6.07, 43.41], [0.57, 1.82, 43.41], [5.48, 3.17, 43.25], [4.01, 7.41, 43.25], [0.57, 4.52, 43.09], [3.06, 0.27, 43.08], [4.95, 7.3, 41.87], [4.55, 3.06, 41.87], [1.07, 0.15, 41.77], [2.56, 4.39, 41.76], [5.49, 5.28, 40.71], [4.0, 1.04, 40.71], [1.61, 6.62, 40.6], [2.02, 2.37, 40.6], [0.13, 0.91, 39.39], [3.5, 5.16, 39.39], [2.55, 6.5, 39.23], [1.08, 2.26, 39.22], [3.5, 7.85, 39.06], [0.13, 3.61, 39.06], [2.01, 2.14, 37.85], [1.62, 6.39, 37.85], [4.0, 3.48, 37.74], [5.49, 7.72, 37.74], [2.56, 0.13, 36.68], [1.07, 4.37, 36.69], [4.54, 1.46, 36.57], [4.95, 5.7, 36.57], [3.06, 4.24, 35.37], [0.57, 8.49, 35.37], [5.48, 1.35, 35.2], [4.01, 5.59, 35.2], [0.57, 2.7, 35.04], [3.06, 6.94, 35.04], [4.95, 5.48, 33.83], [4.55, 1.24, 33.83], [1.07, 6.81, 33.72], [2.56, 2.56, 33.71], [5.49, 3.46, 32.66], [4.0, 7.7, 32.66], [1.61, 4.79, 32.55], [2.02, 0.55, 32.55], [0.13, 7.57, 31.34], [3.5, 3.33, 31.34], [2.55, 4.68, 31.18], [1.08, 0.43, 31.18], [3.5, 6.03, 31.02], [0.13, 1.78, 31.01], [2.08, 0.27, 29.87], [1.59, 4.62, 29.82], [3.98, 1.82, 29.61], [5.34, 5.8, 29.56], [2.63, 6.77, 28.72], [1.42, 2.78, 28.54], [4.26, 0.03, 28.15], [5.01, 3.63, 28.25], [2.97, 2.72, 26.7], [0.32, 6.8, 27.53], [5.57, 8.32, 27.15], [4.13, 3.88, 26.85], [0.86, 0.95, 27.38], [3.53, 5.41, 26.98], [5.08, 3.68, 25.51], [5.03, 8.42, 25.6], [1.25, 5.59, 25.95], [2.62, 8.16, 26.27]], "largest_force_eV_per_A": 0.031}, "notes_on_the_results": {"warnings": ["The joined cell has rearranged, moving an atom of Ag in Ag₂SeO₄ by 1.2 Å, and another search could end elsewhere."]}, "run_times": ["structure search with the learned potential PET-MAD and D3 (144 atoms): 854 s on 16 vCPUs (AMD EPYC).", "r²SCAN+rVV10 potentials and edges of a bulk crystal in our DFT code, 2 runs (14 to 20 atoms): 7 to 8 s each on 16 vCPUs (AMD EPYC).", "HSE06 band edges of a bulk crystal in our DFT code (20 atoms): 29 s on 60 vCPUs (AMD EPYC).", "HSE06 band edges of a bulk crystal in our DFT code (14 atoms): 20 s on 16 vCPUs (AMD EPYC).", "r²SCAN+rVV10 relaxation of a slab in our DFT code, 3 runs (60 to 144 atoms): 62 to 622 s each on 16 vCPUs (Intel Xeon).", "r²SCAN+rVV10 single point of a slab in our DFT code, 3 runs (60 to 144 atoms): 56 to 248 s each on 16 vCPUs (Intel Xeon)."]}